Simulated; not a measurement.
{"capacitor": "A film of wurtzite Al₀.₆₇Sc₀.₃₃N (0001), 8 cation planes thick, at the polar bulk's lattice, between Ti-ended TiN(111) electrodes, polarised upwards, with one added N atom in the layer of cation plane 3", "model": "It's a periodic stack at 0 K, which starts as one domain with abrupt, coherent interfaces, though the search may move their outermost anions. One slab of the electrode joins the film's top to the next image's bottom, which shorts the capacitor. The cell's area is 55.3 Å², each plane has 6 of the film's cations, and the electrodes are strained onto it. The alloy is one ordered arrangement, with the same composition in every layer, and its rarer cations in zigzag chains of neighbours across the film, so its gap can differ from a random alloy's. Unless a change is named, the film starts stoichiometric, in whole bilayers. Polarisation is counted from the flat, layered form's, so it points to the metal-polar face.", "method": "Plane-wave PAW DFT in VASP 6.6.1 at 520 eV, with 3 irreducible k-points, Gaussian smearing of 0.15 eV and no spin. For each face the learned potential PET-MAD proposed structures, from a basin-hopping search of the registry and the outermost atoms' places, at one orientation of the electrode. Where it found several low ones, they were ranked by three DFT steps each, in a film of 6 cation planes whose middle was held as in the bulk. The whole stack's atoms and its third cell vector were then relaxed in r²SCAN+rVV10, with PET-MAD proposing the steps. Every other method is a single point on that structure. In that relaxed stack PET-MAD tried 24 places for the atom. After three DFT steps its best starts had 0.00 eV and 0.18 eV over the one that was relaxed in r²SCAN+rVV10, as a neutral cell. The defect repeats every 55 Å² (1.8×10¹⁴ cm⁻²), with its nearest image 5.6 Å away. A defect can trade electrons with the electrodes, and a charged one is then a sheet of charge, which can cost more than a dilute one would. The N comes from N₂ at 0 K, with no zero-point energy or correction of the molecule's binding. Where atoms took each other's sites, the defect is given where it ended. The bands' shifts are those of the electrostatic potential at the cations. A barrier is the distance from the Fermi level to the film's band edge, extrapolated to its outermost cations along the straight line of the electrostatic potential at its middle's atoms, whose slope is the field. In a polar (001) fluorite that line is fitted with a tail from each face, which falls to 31% a plane, so its field is the one that the middle would have without the faces' distortions. r²SCAN+rVV10's edges are those of a crystal that repeats the film's middle, on a Γ-centred mesh and without spin–orbit coupling. A layer's offset is null where it lacks a fifth or more of the bulk's anions.", "known_errors": "These energies have no measured values to be checked against. Faces of nearly the same energy can have very different barriers, and the search can miss a lower one. Between HfO₂, Hf₀.₅Zr₀.₅O₂ and ZrO₂ on one electrode, beyond the usual shift between those films, 30% of the barriers differed by over 0.25 eV (14% of their mean), and the worst by 2.5 eV, which can reverse the change on switching. So such a difference may come from the face that was found, and not from the film or electrode.", "numerical_checks": "The relaxation took 4 DFT points, and left a largest force of 0.022 eV/Å. A single point with spin kept some moments, but changed the energy by under 0.005 eV a cell, which is too little to tell whether the stack is magnetic.", "doubts": ["The electrode is strained by up to 5.6%."], "the_film's_bulk": {"lattice": "stress-free", "atoms_in_its_cell": 12, "that_cell's_r²SCAN+rVV10_edges_A": [5.636, 5.657, 4.96], "angles_deg": [90.0, 90.0, 119.9], "gaps_eV": {"r²SCAN+rVV10": 3.28, "PBEsol": 2.8, "LDA": 2.75, "RPBE": 2.94, "TASK": 3.93, "HSE06": 4.2}, "the_polar_phase's_r²SCAN+rVV10_polarisation_across_the_film_uC_per_cm2": 106.3, "its_PBEsol_optical_permittivity": 5.7}, "the_electrodes": {"crystal": "rock-salt TiN", "face": "Ti-ended TiN(111)", "r²SCAN+rVV10_bulk_a_b_c_A": [4.222, 4.222, 4.222], "principal_strains_to_fit_the_film_percent": [-5.1, -5.6], "atomic_planes": 7, "atoms_in_its_first_plane": {"Ti": 8}}, "energy_to_make_it_eV": {"r²SCAN+rVV10": 2.07, "PBEsol": 1.97, "LDA": 1.5, "RPBE": 2.83, "the_methods_agree_in_sign": "yes", "PBEsol_on_a_finer_k-mesh": 1.98}, "without_the_defect": {"outcome": "It stays polar, with 106% of the bulk's polarisation across its middle.", "r²SCAN+rVV10_barriers_at_the_bottom_and_top_eV": {"for_electrons": [0.73, 1.78], "for_holes": [2.67, 1.62]}, "r²SCAN+rVV10_upward_field_MV_per_cm": 6.0}, "r²SCAN+rVV10_surroundings": {"the_moved_or_added_atom": {"height_above_the_bottom_cation_plane_A": 4.44, "its_nearest_atoms_A": "N 1.48; Al 1.84; Al 2.03; Sc 2.08; Sc 2.38; N 2.56; N 2.73; N 2.96", "Bader_charge_e": -1.41}, "electrons_that_the_electrode's_own_atoms_gain_at_the_bottom_and_top_by_Bader": [-0.28, -0.04], "cation_planes_from_the_bottom": {"height_A": [0.0, 2.52, 5.0, 7.47, 9.96, 12.45, 14.93, 17.43], "cations'_offset_above_their_layer's_anions_A": [0.7, 0.61, 0.54, 0.5, 0.51, 0.52, 0.5, 0.54], "that_offset_in_the_bulk_A": [0.5, 0.5, 0.5, 0.5, 0.5, 0.5, 0.5, 0.5], "states_at_the_Fermi_level_per_eV_and_cation": [0.075, 0.0045, 0.00077, 0.00013, 0.00023, 0.0011, 0.0071, 0.025], "cations'_mean_Bader_charge_e": [2.16, 2.23, 2.23, 2.23, 2.23, 2.23, 2.22, 1.76], "that_offset_without_the_defect_A": [0.63, 0.53, 0.53, 0.54, 0.54, 0.54, 0.53, 0.56], "the_defect's_shift_of_the_bands_against_the_Fermi_level_eV": [0.09, 0.4, 0.69, 0.46, 0.42, 0.29, 0.15, 0.07]}}, "r²SCAN+rVV10_structure": {"formula": "Sc16N73Al32Ti32", "cell_A": [[5.636, 0.0, 0.0], [0.0, 9.81, 0.0], [0.161, -4.891, 29.974]], "only_these_atoms_are_printed": "those within 4.5 Å of the defect", "atoms_x_y_z_A": "N 2.95 1.84 1.82; N 2.89 8.02 1.84; N 5.43 9.80 2.12; Al 1.92 3.24 2.51; Al 1.87 6.58 2.51; Al 4.71 1.70 2.53; Al 4.67 8.10 2.53; Sc 1.95 0.02 2.60; N 4.76 1.93 4.35; N 4.56 7.81 4.35; N 1.80 6.60 4.36; N 1.89 3.18 4.37; N 2.91 0.17 4.44; N 1.55 9.49 4.77; Sc 5.21 9.74 4.96; Al 2.81 8.03 5.01; Al 3.05 1.90 5.03; Al 0.05 6.53 5.03; Al 0.14 3.26 5.04; N 2.93 1.84 6.88; N 2.91 7.99 6.88; N 5.40 9.80 7.15; Sc 1.89 9.81 7.23; Al 4.67 8.10 7.53; Al 1.89 3.25 7.54; Al 4.69 1.70 7.54"}, "run_times": ["r²SCAN+rVV10 relaxation of the film's bulk crystal in VASP (12 atoms): 1,844 s on 32 vCPUs (AMD EPYC).", "r²SCAN+rVV10, PBEsol, LDA, RPBE, TASK band edges of the film's bulk crystal in VASP (12 atoms): 82 s on 32 vCPUs (Intel Xeon).", "HSE06 band edges of the film's bulk crystal in VASP (12 atoms): 927 s on 32 vCPUs (AMD EPYC).", "r²SCAN+rVV10 Berry phases and PBEsol optical permittivity of the film's bulk crystal in VASP (12 atoms): 672 s on 32 vCPUs (AMD EPYC).", "r²SCAN+rVV10 relaxation of an electrode's bulk crystal in VASP (8 atoms): 752 s on 16 vCPUs (AMD EPYC).", "r²SCAN+rVV10 relaxation and single points of a molecule in VASP (2 atoms): 178 s on 16 vCPUs (AMD EPYC).", "search for an interface's structure with the learned potential PET-MAD, 2 runs (104 atoms): 495 to 572 s each on 32 vCPUs (AMD EPYC, Intel Xeon).", "first relaxation of a capacitor with the learned potential PET-MAD, 5 runs (128 to 152 atoms): 16 to 29 s each on 8 vCPUs (AMD EPYC).", "r²SCAN+rVV10 relaxation of a capacitor in VASP, with steps from PET-MAD, 7 runs (128 to 153 atoms): 1,398 to 3,572 s each on 32 vCPUs (AMD EPYC, Intel Xeon).", "search for a defect's site with the learned potential PET-MAD (152 atoms): 108 s on 32 vCPUs (Intel Xeon).", "r²SCAN+rVV10 single point of a capacitor in VASP, with Bader charges by critic2, 2 runs (152 to 153 atoms): 786 to 1,287 s each on 32 vCPUs (AMD EPYC, Intel Xeon).", "PBEsol, LDA, RPBE single points of a capacitor in VASP, 2 runs (152 to 153 atoms): 909 to 1,414 s each on 32 vCPUs (Intel Xeon).", "PBEsol single point of a capacitor in VASP, 2 runs (152 to 153 atoms): 728 to 941 s each on 32 vCPUs (Intel Xeon).", "r²SCAN+rVV10 single point of a capacitor with spin in VASP, 2 runs (152 to 153 atoms): 2,664 to 3,896 s each on 32 vCPUs (AMD EPYC).", "TASK single point of a capacitor in VASP (152 atoms): 976 s on 32 vCPUs (AMD EPYC).", "r²SCAN+rVV10 band edges and Berry phase of a crystal that repeats the film's middle in VASP (12 atoms): 92 s on 32 vCPUs (AMD EPYC)."]}